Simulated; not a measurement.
{"material": "P6₃mc CdSe(0001)A on P4mm PbTiO₃(100)", "family": "junctions of semiconductors and insulators", "design": {"substrate": "PbTiO3", "film": "CdSe", "fit": 1}, "method": "One abrupt interface between two stoichiometric slabs in vacuum, at 0 K, with the film strained to the substrate. Indices are on the axes of each space group's standard setting. Each crystal was relaxed beforehand in r²SCAN+rVV10 in VASP. The learned potential PET-MAD ranked its faces and endings, and with D3 chose the arrangement, and but for magnetic metals and some other magnets set the film's thinning and inner displacements and each slab's far face, which DFT holds as they are. r²SCAN+rVV10 in our DFT code (PAW, 480 eV, dipole correction) relaxed up to 6 Å on each side of the interface, and the same atoms of each slab alone, for up to three pairs of endings. The values are those of the pair with the highest work of separation less the cost of its two cuts, which is the potential's less what the bare slabs gain in DFT. Band edges are those of the unstrained bulk crystals in HSE06, plus any spin–orbit shift from r²SCAN in VASP, lined up by the atoms' potentials in each slab's middle, and followed to the interface along any field there.", "check_against_measurements": {"summary": "The valence offsets were compared with published measurements on 103 pairs, whatever face was measured, and the conduction offsets on 40, many of them derived from measured gaps. They were 0.91 and 0.93 eV off (root mean square). Half of the valence offsets were within 0.38 eV, but 19 missed by over 1 eV, and the worst by 3.9 eV. Sorted afterwards, those with a face that is said to be made neutral by a partly filled plane, or with a warning of a field, did no better than predicting no change, and those with a gap of over 6 eV were about 1.2 eV off. The work and the dipole are unchecked. About a fifth of the library was added after this comparison: most of its magnets, ordered alloys and semimetals, every crystal of over 24 atoms, and those with Pr, Nd or a noble gas.", "properties": {"valence offset": {"bar": "missed, with a mean error in a change of 0.92 eV, against a bar of 0.35 and 1.76 for predicting no change", "least_change_taken_as_resolved": "0.95 eV"}, "conduction offset": {"bar": "missed, with a mean error in a change of 0.70 eV, against a bar of 0.35 and 1.42 for predicting no change", "least_change_taken_as_resolved": "0.95 eV"}}}, "warnings": ["Nothing tests how far the two crystals would react in time, or whether this interface could be grown. Other faces, endings or oxygen contents can give very different values."], "caution": "Some of these results are doubtful; see the notes after them.", "substrate": {"formula": "PbTiO3", "space_group": "P4mm", "lattice_lengths_A": [3.895, 3.895, 4.133], "face": "(100)", "cells_in_the_ending": 1, "outer_planes_before_relaxing": "TiO₂, PbO at 1.9 Å", "on_the_relaxed_bare_face": "each element's outermost atom lies at a depth of 0.0 Å for O, 0.2 Å for Ti and 1.8 Å for Pb", "hse06_gap_eV": 2.86, "r2scan_rvv10_gap_without_spin_orbit_coupling_eV": 2.0, "spin_orbit_coupling_included": true, "bare_ionisation_energy_eV": 6.13, "bare_electron_affinity_eV": 3.27}, "film": {"formula": "CdSe", "space_group": "P6_3mc", "lattice_lengths_A": [4.328, 4.328, 7.049], "face": "(0001)A", "cells_in_the_ending": 4, "outer_planes_before_relaxing": "Cd₃, Se₄ at 0.9 Å", "on_the_relaxed_bare_face": "each element's outermost atom lies at a depth of 0.0 Å for Se and 0.0 Å for Cd", "note": "The lattice lengths are the unstrained crystal's, and the bare levels the strained film's.", "hse06_gap_eV": 1.46, "r2scan_rvv10_gap_without_spin_orbit_coupling_eV": 1.08, "spin_orbit_coupling_included": true, "bare_ionisation_energy_eV": 5.71, "bare_electron_affinity_eV": 4.25}, "fit": "4 cells of CdSe(0001)A on 4 of PbTiO₃(100), with [2-1-10] along [001], in 64.4 Å² and 156 atoms; the film is strained by +3.9% and −4.5% in the plane and +0.2% along its normal", "values": {"valence_offset_eV": 0.87, "conduction_offset_eV": -0.53, "work_of_separation_J_per_m2": 0.78, "shortest_distance_across_A": 2.36, "interface_dipole_eV": 0.46, "alignment": "straddling (type I), with the lower conduction edge in CdSe and the higher valence edge in CdSe"}, "standard_errors": {}, "definitions": {"valence_offset_eV": "The film's valence edge less the substrate's.", "conduction_offset_eV": "The film's conduction edge less the substrate's.", "work_of_separation_J_per_m2": "The energy to part the interface into two relaxed slabs, with the film still strained.", "shortest_distance_across_A": "The shortest distance between an atom of the substrate and one of the film.", "interface_dipole_eV": "How far joining raises the film's levels against the substrate's, from where a common vacuum level puts them."}, "search": ["the learned potential PET-MAD, with D3's dispersion, relaxed 32 placings of 4 pairs of endings, and has a work of separation of 0.80 J/m² for this one", "PbTiO₃ ends, before relaxing and in one cell of its face, in TiO₂, PbO at 1.9 Å", "CdSe(0001)A is made neutral by a partly filled outer plane, and ends, before relaxing and in 4 cells of its face, in Cd₃, Se₄ at 0.9 Å"], "other_endings": ["in the same DFT with PbTiO₃ ending in PbO, TiO₂ at 1.9 Å, which ranks 0.20 J/m² behind: valence offset +0.48 eV, conduction offset −0.92 eV, dipole +1.06 eV and work of separation 0.59 J/m², with a bare ionisation energy of 5.13 eV for PbTiO₃ and Cd–O nearest across (its joined cell's furthest atom, of Cd, moved 0.93 Å)", "in the same DFT with CdSe ending in Se, Cd₄ at 2.7 Å, which ranks 0.62 J/m² behind: valence offset −0.61 eV, conduction offset −2.01 eV, dipole −0.60 eV and work of separation 0.29 J/m², with a bare ionisation energy of 6.13 eV for CdSe and Se–Ti nearest across (its joined cell's furthest atom, of Se, moved 2.50 Å; less sure, for a rearranged joined cell and a rearranged bare slab)"], "bonding": "shortest distance across 2.36 Å (Cd–O, the film's atom first); contacts within 1.17 times their covalent radii and 0.7 Å of both atoms' shortest: Cd–O 3.1 per nm² at 2.36–2.42 Å, Se–Ti 6.2 per nm² at 2.84–2.93 Å, Cd–Ti 1.6 per nm² at 3.16 Å", "structure": {"cell_A": [[0.0, 8.266, 0.0], [-7.791, -4.133, 0.0], [0.0, 0.0, 56.0]], "symbols": "Pb O Ti O O Pb O Ti O O Pb O Ti O O Pb O Ti O O Pb O Ti O O Pb O Ti O O Pb O Ti O O Pb O Ti O O Pb O Ti O O Pb O Ti O O Pb O Ti O O Pb O Ti O O Pb O Ti O O Pb O Ti O O Pb O Ti O O Pb O Ti O O Pb O Ti O O Pb O Ti O O Pb O Ti O O Pb O Ti O O Cd Se Se Se Se Cd Cd Cd Cd Se Se Se Se Cd Cd Cd Cd Se Se Se Se Cd Cd Cd Cd Se Se Se Se Cd Cd Cd Cd Se Se Se Se Cd Cd Cd Cd Se Se Se Se Cd Cd Cd Cd Se Se Se Se Cd Cd Cd", "substrate_atoms": 100, "positions_from_the_learned_potential_A": [[-3.89, -0.17, 6.85], [-1.95, 2.58, 6.84], [-1.94, 2.21, 8.69], [-1.95, 0.44, 8.7], [-3.9, 2.58, 8.72], [-3.89, -0.01, 10.72], [-1.95, 2.56, 10.69], [-1.95, 2.23, 12.63], [-1.95, 0.44, 12.63], [-3.9, 2.54, 12.63], [-3.9, 0.02, 14.57], [-1.95, 2.54, 14.57], [-1.95, 2.23, 16.52], [-1.95, 0.44, 16.52], [-3.9, 2.54, 16.52], [-3.9, 0.02, 18.47], [-1.95, 2.54, 18.47], [-1.94, 2.22, 20.39], [-1.95, 0.45, 20.4], [-3.9, 2.55, 20.39], [-3.88, 0.04, 22.45], [-1.98, 2.51, 22.34], [-1.89, 2.18, 24.19], [-1.95, 0.42, 24.1], [-3.86, 2.57, 24.39], [-3.89, 3.96, 6.85], [-1.95, 6.71, 6.84], [-1.94, 6.35, 8.69], [-1.95, 4.57, 8.7], [-3.9, -1.55, 8.72], [-3.89, 4.12, 10.72], [-1.95, 6.69, 10.69], [-1.95, 6.36, 12.63], [-1.95, 4.58, 12.63], [-3.9, -1.59, 12.63], [-3.9, 4.15, 14.57], [-1.95, 6.68, 14.57], [-1.95, 6.36, 16.52], [-1.95, 4.58, 16.52], [-3.9, -1.59, 16.52], [-3.9, 4.15, 18.47], [-1.95, 6.68, 18.47], [-1.95, 6.35, 20.39], [-1.95, 4.58, 20.4], [-3.9, -1.58, 20.38], [-3.85, 4.18, 22.41], [-2.02, 6.63, 22.33], [-1.91, 6.31, 24.18], [-1.94, 4.55, 24.13], [-3.88, -1.54, 24.42], [-7.78, 3.96, 6.85], [-5.85, -1.55, 6.84], [-5.84, -1.92, 8.69], [-5.85, 4.57, 8.7], [-0.0, 2.58, 8.72], [-7.78, 4.12, 10.72], [-5.85, -1.57, 10.69], [-5.84, -1.9, 12.63], [-5.84, 4.58, 12.63], [0.0, 2.54, 12.63], [0.0, 0.02, 14.57], [-5.84, -1.59, 14.57], [-5.84, -1.9, 16.52], [-5.84, 4.58, 16.52], [0.0, 2.54, 16.52], [0.0, 0.02, 18.47], [-5.84, -1.59, 18.47], [-5.84, -1.89, 20.41], [-5.84, 4.6, 20.42], [-7.78, -1.59, 20.42], [-7.79, -4.09, 22.43], [-5.8, -1.55, 22.39], [-5.85, -1.92, 24.26], [-5.82, 4.61, 24.19], [-0.0, 2.49, 24.25], [-7.78, -0.17, 6.85], [-5.85, 2.58, 6.84], [-5.84, 2.21, 8.69], [-5.85, 0.44, 8.7], [-0.0, 6.71, 8.72], [-7.78, -0.01, 10.72], [-5.85, 2.56, 10.69], [-5.84, 2.23, 12.63], [-5.84, 0.44, 12.63], [0.0, 6.68, 12.63], [0.0, 4.15, 14.57], [-5.84, 2.54, 14.57], [-5.84, 2.23, 16.52], [-5.84, 0.44, 16.52], [0.0, 6.68, 16.52], [0.0, 4.15, 18.47], [-5.84, 2.54, 18.47], [-5.84, 2.23, 20.4], [-5.84, 0.46, 20.39], [-7.79, 2.54, 20.42], [-7.76, 0.06, 22.46], [-5.81, 2.52, 22.38], [-5.81, 2.33, 24.26], [-5.86, 0.57, 24.4], [-0.04, 6.61, 24.25], [-4.69, 1.24, 49.16], [-5.87, -0.81, 48.11], [-5.87, 3.28, 48.09], [-1.99, 5.37, 48.35], [-2.23, 1.24, 48.22], [-7.43, -2.9, 47.45], [-7.45, 1.23, 47.18], [-3.28, 3.5, 47.14], [-3.28, -1.02, 47.14], [-7.42, -2.9, 44.74], [-7.42, 1.23, 44.54], [-3.52, 3.31, 44.53], [-3.52, -0.84, 44.53], [-6.02, -0.83, 43.72], [-6.02, 3.3, 43.72], [-2.13, 5.37, 43.72], [-2.13, 1.23, 43.72], [-5.97, -0.83, 41.07], [-5.97, 3.3, 41.07], [-2.07, 5.37, 41.07], [-2.07, 1.24, 41.07], [-7.35, -2.9, 40.19], [-7.35, 1.23, 40.19], [-3.46, 3.3, 40.19], [-3.46, -0.83, 40.19], [-7.41, -2.9, 37.54], [-7.41, 1.24, 37.54], [-3.51, 3.3, 37.54], [-3.51, -0.83, 37.54], [-6.02, -0.83, 36.66], [-6.02, 3.3, 36.66], [-2.13, 5.37, 36.66], [-2.13, 1.23, 36.66], [-5.97, -0.83, 34.01], [-5.97, 3.3, 34.01], [-2.07, 5.37, 34.01], [-2.07, 1.24, 34.01], [-7.35, -2.9, 33.13], [-7.35, 1.23, 33.13], [-3.46, 3.3, 33.13], [-3.46, -0.83, 33.13], [-7.46, -3.08, 30.51], [-7.42, 1.08, 30.47], [-3.57, 3.45, 30.47], [-3.55, -0.67, 30.48], [-6.03, -1.06, 29.69], [-6.05, 3.13, 29.55], [-2.14, 5.54, 29.69], [-2.13, 1.43, 29.61], [-6.01, -1.34, 27.03], [-6.21, 3.21, 26.93], [-2.11, 5.62, 27.03], [-1.99, 1.51, 26.99], [-7.36, 0.83, 26.63], [-3.65, 3.53, 26.64], [-3.71, -0.31, 26.42]], "relaxed_positions_A": [[-3.89, -0.17, 6.85], [-1.95, 2.58, 6.84], [-1.94, 2.21, 8.69], [-1.95, 0.44, 8.7], [-3.9, 2.58, 8.72], [-3.89, -0.01, 10.72], [-1.95, 2.56, 10.69], [-1.95, 2.23, 12.63], [-1.95, 0.44, 12.63], [-3.9, 2.54, 12.63], [-3.9, 0.02, 14.57], [-1.95, 2.54, 14.57], [-1.95, 2.23, 16.52], [-1.95, 0.44, 16.52], [-3.9, 2.54, 16.52], [-3.9, 0.02, 18.47], [-1.95, 2.54, 18.47], [-1.94, 2.22, 20.39], [-1.95, 0.45, 20.41], [-3.9, 2.54, 20.39], [-3.88, 0.05, 22.42], [-1.98, 2.52, 22.35], [-1.89, 2.18, 24.2], [-1.95, 0.42, 24.12], [-3.87, 2.58, 24.4], [-3.89, 3.96, 6.85], [-1.95, 6.71, 6.84], [-1.94, 6.35, 8.69], [-1.95, 4.57, 8.7], [-3.9, -1.55, 8.72], [-3.89, 4.12, 10.72], [-1.95, 6.69, 10.69], [-1.95, 6.36, 12.63], [-1.95, 4.58, 12.63], [-3.9, -1.59, 12.63], [-3.9, 4.15, 14.57], [-1.95, 6.68, 14.57], [-1.95, 6.36, 16.52], [-1.95, 4.58, 16.52], [-3.9, -1.59, 16.52], [-3.9, 4.15, 18.47], [-1.95, 6.68, 18.47], [-1.95, 6.36, 20.38], [-1.95, 4.58, 20.4], [-3.9, -1.58, 20.39], [-3.85, 4.19, 22.41], [-2.02, 6.64, 22.34], [-1.92, 6.32, 24.18], [-1.94, 4.56, 24.15], [-3.89, -1.53, 24.42], [-7.78, 3.96, 6.85], [-5.85, -1.55, 6.84], [-5.84, -1.92, 8.69], [-5.85, 4.57, 8.7], [-0.0, 2.58, 8.72], [-7.78, 4.12, 10.72], [-5.85, -1.57, 10.69], [-5.84, -1.9, 12.63], [-5.84, 4.58, 12.63], [0.0, 2.54, 12.63], [0.0, 0.02, 14.57], [-5.84, -1.59, 14.57], [-5.84, -1.9, 16.52], [-5.84, 4.58, 16.52], [0.0, 2.54, 16.52], [0.0, 0.02, 18.47], [-5.84, -1.59, 18.47], [-5.84, -1.89, 20.4], [-5.84, 4.6, 20.43], [-7.79, -1.59, 20.43], [-7.79, -4.08, 22.43], [-5.8, -1.54, 22.4], [-5.85, -1.91, 24.26], [-5.81, 4.62, 24.18], [-0.0, 2.51, 24.27], [-7.78, -0.17, 6.85], [-5.85, 2.58, 6.84], [-5.84, 2.21, 8.69], [-5.85, 0.44, 8.7], [-0.0, 6.71, 8.72], [-7.78, -0.01, 10.72], [-5.85, 2.56, 10.69], [-5.84, 2.23, 12.63], [-5.84, 0.44, 12.63], [0.0, 6.68, 12.63], [0.0, 4.15, 14.57], [-5.84, 2.54, 14.57], [-5.84, 2.23, 16.52], [-5.84, 0.44, 16.52], [0.0, 6.68, 16.52], [0.0, 4.15, 18.47], [-5.84, 2.54, 18.47], [-5.83, 2.23, 20.4], [-5.84, 0.46, 20.39], [-7.79, 2.54, 20.43], [-7.77, 0.07, 22.45], [-5.8, 2.51, 22.38], [-5.81, 2.33, 24.25], [-5.87, 0.57, 24.42], [-0.04, 6.62, 24.26], [-4.68, 1.24, 49.18], [-5.87, -0.82, 48.13], [-5.87, 3.28, 48.11], [-1.98, 5.37, 48.38], [-2.22, 1.24, 48.25], [-7.43, -2.9, 47.47], [-7.45, 1.23, 47.2], [-3.27, 3.5, 47.16], [-3.28, -1.02, 47.17], [-7.42, -2.9, 44.76], [-7.42, 1.23, 44.56], [-3.51, 3.31, 44.56], [-3.51, -0.84, 44.56], [-6.02, -0.83, 43.75], [-6.02, 3.3, 43.75], [-2.12, 5.37, 43.75], [-2.12, 1.23, 43.75], [-5.96, -0.83, 41.1], [-5.96, 3.3, 41.1], [-2.07, 5.37, 41.1], [-2.07, 1.23, 41.1], [-7.35, -2.9, 40.21], [-7.35, 1.23, 40.21], [-3.45, 3.3, 40.21], [-3.45, -0.83, 40.21], [-7.4, -2.9, 37.56], [-7.4, 1.23, 37.56], [-3.51, 3.3, 37.56], [-3.51, -0.83, 37.56], [-6.02, -0.83, 36.68], [-6.02, 3.3, 36.68], [-2.12, 5.37, 36.68], [-2.12, 1.23, 36.68], [-5.96, -0.83, 34.03], [-5.96, 3.3, 34.03], [-2.07, 5.37, 34.03], [-2.07, 1.23, 34.03], [-7.35, -2.9, 33.15], [-7.35, 1.23, 33.15], [-3.45, 3.3, 33.15], [-3.45, -0.83, 33.15], [-7.47, -3.09, 30.53], [-7.44, 1.07, 30.51], [-3.59, 3.44, 30.51], [-3.56, -0.68, 30.51], [-6.05, -1.06, 29.69], [-6.06, 3.11, 29.56], [-2.15, 5.52, 29.7], [-2.15, 1.41, 29.63], [-6.02, -1.37, 27.04], [-6.24, 3.2, 26.95], [-2.1, 5.67, 27.04], [-2.02, 1.57, 27.0], [-7.37, 0.79, 26.52], [-3.69, 3.6, 26.59], [-3.74, -0.26, 26.4]], "largest_force_eV_per_A": 0.073}, "notes_on_the_results": {"warnings": ["CdSe's bare levels, and so the dipole, are those of its partly filled plane, and may be far from a real surface's. So may the line-up, where the crystals hardly bond."]}, "run_times": ["structure search with the learned potential PET-MAD and D3 (156 atoms): 605 s on 16 vCPUs (AMD EPYC).", "r²SCAN+rVV10 potentials and edges of a bulk crystal in our DFT code, 2 runs (4 to 5 atoms): 4 to 6 s each on 16 vCPUs (AMD EPYC).", "HSE06 band edges of a bulk crystal in our DFT code, 2 runs (4 to 5 atoms): 10 to 26 s each on 16 vCPUs (AMD EPYC, Intel Xeon).", "r²SCAN+rVV10 relaxation of a slab in our DFT code, 7 runs (56 to 156 atoms): 62 to 739 s each on 16 vCPUs (AMD EPYC, Intel Xeon).", "r²SCAN+rVV10 single point of a slab in our DFT code, 7 runs (56 to 156 atoms): 95 to 503 s each on 16 vCPUs (Intel Xeon)."]}